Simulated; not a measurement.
{"formula": "Sc3PdSn3", "space_group": "C2/m", "property": "plasma frequency and Fermi velocity", "method": {"name": "r²SCAN", "program": "The DFT code and BoltzTraP2 26.3.1", "known_error": "In our tests on 28 metals, its plasma frequencies missed the measured ones by 13% in the median and were mostly too high, most of all in the magnets Fe and FeSn, at 1.7 and 2.6 times the measured."}, "notes": ["BoltzTraP2 interpolated the bands from 507 irreducible k-points. The sums over the Fermi surface are at 300 K, without spin–orbit coupling. The plasma frequency is Drude's, unscreened. All electrons are taken to have one mean free path λ, which isn't calculated. Correlations that make electrons heavier are left out."], "values": {"plasma_frequency_eV": 2.43, "rms_fermi_velocity_1e5_m_per_s": 3.32, "resistivity_times_mean_free_path_1e-16_ohm_m2": 29.0, "lowest_plasma_frequency_eV": 2.13, "highest_plasma_frequency_eV": 2.81, "resistivity_times_mean_free_path_along_best_axis_1e-16_ohm_m2": 22.5, "resistivity_times_mean_free_path_along_worst_axis_1e-16_ohm_m2": 35.3}, "structure": {"cell": {"a": 10.714, "b": 4.321, "c": 14.16, "beta": 108.07}, "sites": [["Sc", "4i", 0.0301, 0, 0.3821], ["Sc", "4i", 0.0944, 0, 0.9226], ["Sc", "4i", 0.2236, 0, 0.2298], ["Pd", "4i", 0.2733, 0, 0.6155], ["Sn", "4i", 0.3617, 0, 0.4508], ["Sn", "4i", 0.3655, 0, 0.9239], ["Sn", "4i", 0.4956, 0, 0.7682]], "relaxed_in": "r²SCAN", "starting_structure": "a guess, made by putting other elements into a known structure and scaling its cell"}, "ground_state": {"method": "r²SCAN", "program": "dft", "energy_above_hull_meV_per_atom": 48, "magnetic_order": "none"}, "notes_on_the_results": {"notes": ["The plasma frequency is 2.81 eV at 9° from [10−1], 2.30 along b and 2.13 at 7° from [101], with a root mean square of 2.43. On their own k-mesh, these sums have 0.46 states per eV and atom at the Fermi level.", "The resistivity times λ is 22.5 × 10⁻¹⁶ Ω m² at 12° from [10−1], 32.6 along b and 35.3 at 5° from [101], with a harmonic mean of 29.0."]}, "run_times": {"this_property": ["r²SCAN single point with band energies, 5 runs (14 atoms, 144 k-points): from 14 s (bands at 82 k-points) to 42 s (bands at 507 k-points) on 16 vCPUs (AMD EPYC), summing to 2.6 min.", "BoltzTraP2, band interpolation and Boltzmann transport, 3 runs (14 atoms, 9 bands): from 2 s (82 irreducible k-points) to 3 s (507 irreducible k-points) on 4 vCPUs (Intel Xeon), summing to 8 s.", "Together these used 42 vCPU-minutes."]}}